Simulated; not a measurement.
{"property": "how strain changes a point defect's energies", "host": "4H-SiC", "formula": "SiC", "defect": "P on a site of Si paired with Ti on a site of Si", "symbol": "P_Si–Ti_Si", "method": "Plane-wave PAW DFT, in a supercell of 400 sites with one k-point at Γ, Gaussian smearing of 0.01 eV and no symmetry, at 0 K and without vibrations, dispersion or spin–orbit coupling. Each charge starts from its own lowest site, structure and spin, which a search of many sites, rebonded shapes and random moves had found in r²SCAN and HSE06, without strain and with an older build. HSE06 relaxed the atoms to 0.005 eV/Å without strain, and to 0.01 at each strain of the series. DD-r²SCAN and r²SCAN each moved the atoms again, without strain. Each method has its own lattice and elastic constants, and its cutoff's middle is 390 eV in HSE06, 450 eV in DD-r²SCAN and 450 eV in r²SCAN. DD-r²SCAN is a dielectric-dependent global hybrid on r²SCAN, whose 15.1% of exact exchange is the inverse of r²SCAN's optical permittivity. G₀W₀ gives only the slope of the host's gap, on r²SCAN's orbitals and lattice and among 6×6×2 k-points. Each relaxed cell was searched for lower electronic states, with an open shell's net spin held. A strained one starts from the unstrained structure and magnetic order, so another form may come lower under strain. Dipoles come from the stress less the perfect supercell's, averaged over the defect's own symmetry. Charged formation energies have Kumagai and Oba's correction, with r²SCAN's static permittivity and its slope in the strain. Their dipoles take the band edge's own slope, in place of the program's estimated offset.", "known_error": "Against measurements, and as a share of their mean size, HSE06 missed the volumes of 12 dopants in Si, Ge, GaAs and diamond by 20% on average, the pressure shifts of 16 levels in Si, Ge, GaAs and InP by 19%, and the traceless dipoles of 6 defects in Si and diamond by 26%, with every clear sign right. Most of those levels' shifts are largely the band's own. No other host was checked, and so no oxide or nitride.", "definitions": "Strain and stress are positive in tension. The conventional cell's a lies along x and its b in the plane of x and y, and tensors are listed as xx, yy, zz, yz, xz and xy. The elastic dipole is minus the formation energy's slope in the strain, with the atoms' chemical potentials fixed. The relaxation volume is that energy's slope in the pressure, where 1 Å³ is 6.24 meV/GPa. It's the crystal's change of volume at a fixed number of sites. An atom's listed neighbours are only its nearest, and may leave out bonds that are over about a tenth longer. A charged defect's values depend on where its electrons go, and have the Fermi level tied to the valence band's top unless they name the conduction band. Where a strain splits either edge, dipoles and slopes take its mean, while the series takes the highest valence state and the lowest conduction one. Under biaxial strain the crystal is a film on the named plane with a free face, and under uniaxial stress a bar along the named direction with free sides, both by linear elasticity. Slopes are for the printed orientation under each equivalent plane or direction. The series takes at each sign the one that lowers the energy most, as if the defect could turn. Each charge is oriented and turned by itself, so the difference of two charges' printed slopes needn't be a level's. The values hold only for the printed form and its copies under the host's symmetry. Any form on an unlike site or along an unlike bond (basal instead of along c, or the reverse) wasn't strained, though it can lie close in energy and have slopes of the other sign.", "notes": [], "host_crystal": {"space_group": "P6_3mc", "a_b_c_Å": {"HSE06": [3.073, 3.073, 10.056], "DD-r²SCAN": [3.069, 3.069, 10.048], "r²SCAN": [3.078, 3.078, 10.077]}, "volume_per_atom_Å3": {"HSE06": 10.28, "DD-r²SCAN": 10.25, "r²SCAN": 10.33}, "bulk_modulus_GPa": {"HSE06": 233, "DD-r²SCAN": 235, "r²SCAN": 227}, "elastic_constants_in_HSE06_GPa": {"C11": 528, "C12": 115, "C13": 58, "C33": 577, "C44": 171, "C66": 207}, "band_gap_eV": {"HSE06": 3.15, "DD-r²SCAN": 3.51, "r²SCAN": 2.61}, "gap_under_pressure_meV_per_GPa": {"HSE06": 2.4, "DD-r²SCAN": 3.0, "r²SCAN": 2.2, "G₀W₀": 4.4}, "dipole_to_add_per_unit_charge_for_the_conduction_band_in_HSE06_eV": [-2.6, -2.6, 6.7, 0.0, 0.0, 0.0]}, "states": [{"charge": 1, "net_spin_μB": 0, "structure_in_HSE06": {"point_group_within_0.1_Å": "1", "in_words": "One Ti has 4 C at 1.98 to 2.04 Å, and lies on a site of Si, which in the perfect crystal has 4 neighbours at a mean 1.88 Å. One P has 4 C at 1.78 to 1.82 Å, and lies on a site of Si, which in the perfect crystal has 4 neighbours at a mean 1.88 Å.", "nearest_atoms_Å": ["P 1.56 0.00 0.03", "Ti -1.56 0.00 -0.03", "C 0.17 0.91 -0.60", "C 3.04 0.85 -0.56", "C 1.53 0.00 1.85", "C 1.53 -1.71 -0.57", "C -1.56 -1.90 -0.62", "C -3.20 0.94 -0.62", "C -1.55 -0.01 1.98"]}, "Bader_charges_and_volumes_in_HSE06": "Ti +1.88 e and 8.4 Å³; P +2.62 e and 6.1 Å³; the perfect host's C -2.87 e and 16.3 Å³; the perfect host's Si +2.87 e and 4.3 Å³", "elastic_dipole_eV": {"HSE06": [8.5, 5.3, -3.1, -0.1, -0.1, 0.3], "DD-r²SCAN": [8.8, 5.5, -3.0, 0.0, -0.1, 0.3], "r²SCAN": [8.9, 5.7, -2.8, 0.0, -0.1, 0.3]}, "relaxation_volume_Å3": {"HSE06": 2.4, "DD-r²SCAN": 2.6, "r²SCAN": 2.7}, "relaxation_volume_with_the_Fermi_level_at_the_conduction_band_Å3": {"HSE06": 2.8, "DD-r²SCAN": 3.0, "r²SCAN": 3.1}, "slopes_of_the_formation_energy": {"meV_per_%_of_biaxial_strain": {"(0 0 1)": {"HSE06": -144, "DD-r²SCAN": -149, "r²SCAN": -150}}, "meV_per_%_of_strain_under_uniaxial_stress": {"[1 0 0]": {"HSE06": -77, "DD-r²SCAN": -79, "r²SCAN": -79}, "[1 1 0]": {"HSE06": -50, "DD-r²SCAN": -53, "r²SCAN": -54}, "[0 1 0]": {"HSE06": -44, "DD-r²SCAN": -46, "r²SCAN": -47}}}}, {"charge": 0, "net_spin_μB": 1, "structure_in_HSE06": {"point_group_within_0.04_Å": "1", "in_words": "One Ti has 4 C at 2.02 to 2.10 Å, and lies on a site of Si, which in the perfect crystal has 4 neighbours at a mean 1.88 Å. One P has 4 C at 1.75 to 1.82 Å, and lies on a site of Si, which in the perfect crystal has 4 neighbours at a mean 1.88 Å. The largest moments, in μB, are 0.76 on Ti.", "nearest_atoms_Å": ["Ti -0.79 -1.36 -0.06", "P 0.79 1.36 0.06", "C 0.90 -0.26 -0.59", "C 2.26 2.24 -0.53", "C -0.72 2.20 -0.54", "C 0.76 1.34 1.88", "C -0.80 -3.31 -0.61", "C -2.47 -0.36 -0.63", "C -0.78 -1.35 2.04"]}, "Bader_charges_and_volumes_in_HSE06": "Ti +1.70 e and 9.1 Å³; P +2.63 e and 6.0 Å³", "elastic_dipole_eV": {"HSE06": [7.2, 10.7, 1.6, -1.2, 0.8, 2.2], "DD-r²SCAN": [7.4, 11.1, 1.8, -1.3, 0.8, 2.1], "r²SCAN": [7.4, 10.3, 1.0, -1.1, 1.0, 2.6]}, "relaxation_volume_Å3": {"HSE06": 4.5, "DD-r²SCAN": 4.6, "r²SCAN": 4.4}, "slopes_of_the_formation_energy": {"meV_per_%_of_biaxial_strain": {"(0 0 1)": {"HSE06": -175, "DD-r²SCAN": -182, "r²SCAN": -175}}, "meV_per_%_of_strain_under_uniaxial_stress": {"[1 0 0]": {"HSE06": -48, "DD-r²SCAN": -50, "r²SCAN": -53}, "[1 1 0]": {"HSE06": -103, "DD-r²SCAN": -106, "r²SCAN": -106}, "[0 1 0]": {"HSE06": -57, "DD-r²SCAN": -62, "r²SCAN": -52}}}}], "levels": [{"transition": "(+1/0)", "above_the_valence_band_eV": {"HSE06": 2.44, "DD-r²SCAN": 2.6, "r²SCAN": 2.16}, "growth_of_its_distance_from_the_valence_band_meV_per_GPa": {"HSE06": 13, "DD-r²SCAN": 13, "r²SCAN": 10}, "growth_of_its_distance_from_the_conduction_band_meV_per_GPa": {"HSE06": -10, "DD-r²SCAN": -10, "r²SCAN": -8}}], "agreement_of_the_methods": "Each of the defect's volumes and slopes has 3 methods. Of the 13 that aren't close to zero, they agree on every sign, and their range is a median 7% of the largest size. They agree on the order of the charges' volumes.", "series_in_HSE06": {"hydrostatic_pressure": {"volume_change_%": [-1.5, 0.0, 1.5], "pressure_GPa": [3.6, 0.0, -3.38], "band_gap_eV": [3.154, 3.146, 3.137], "charge_+1": {"change_in_formation_energy_meV": [54, 0, -53], "the_same_at_the_conduction_band_meV": [62, 0, -62], "mean_distance_from_Ti_to_its_4_nearest_C_Å": [1.993, 2.002, 2.012], "mean_distance_from_P_to_its_4_nearest_C_Å": [1.796, 1.805, 1.814]}, "charge_0": {"change_in_formation_energy_meV": [98, 0, -96], "mean_distance_from_Ti_to_its_4_nearest_C_Å": [2.05, 2.06, 2.07], "mean_distance_from_P_to_its_4_nearest_C_Å": [1.793, 1.802, 1.811]}, "(+1/0)_above_the_valence_band_eV": [2.486, 2.442, 2.398]}, "biaxial_strain_on_(0 0 1)": {"strain_%": [-2.0, -1.0, 0.0, 1.0, 2.0], "stress_GPa": [-13.71, -6.58, 0.0, 6.06, 11.62], "volume_change_per_unit_strain": 1.8, "band_gap_eV": [2.986, 3.073, 3.146, 3.145, 3.042], "rise_of_the_valence_top_beyond_its_mean_slope_meV": [14, 3, 0, 62, 158], "charge_+1": {"change_in_formation_energy_meV": [288, 145, 0, -86, -142], "the_same_at_the_conduction_band_meV": [128, 72, 0, -87, -246], "mean_distance_from_Ti_to_its_4_nearest_C_Å": [1.978, 1.99, 2.002, 2.015, 2.027], "mean_distance_from_P_to_its_4_nearest_C_Å": [1.786, 1.795, 1.805, 1.814, 1.824]}, "charge_0": {"change_in_formation_energy_meV": [335, 172, 0, -178, -359], "mean_distance_from_Ti_to_its_4_nearest_C_Å": [2.031, 2.045, 2.06, 2.074, 2.089], "mean_distance_from_P_to_its_4_nearest_C_Å": [1.784, 1.793, 1.802, 1.812, 1.822]}, "(+1/0)_above_the_valence_band_eV": [2.489, 2.469, 2.442, 2.35, 2.225]}, "uniaxial_stress_along_[1 0 0]_unless_another_is_named": {"strain_%": [-1.0, 0.0, 1.0], "stress_GPa": [-5.12, 0.0, 4.87], "volume_change_per_unit_strain": 0.71, "band_gap_eV": [3.04, 3.146, 3.068], "rise_of_the_valence_top_beyond_its_mean_slope_meV": [55, 0, 50], "charge_+1": {"direction": ["[0 1 0]", null, "[1 0 0]"], "change_in_formation_energy_meV": [95, 0, -31], "the_same_at_the_conduction_band_meV": [-11, 0, -109], "mean_distance_from_Ti_to_its_4_nearest_C_Å": [1.998, 2.002, 2.008], "mean_distance_from_P_to_its_4_nearest_C_Å": [1.801, 1.805, 1.807]}, "charge_0": {"direction": ["[1 0 0]", null, "[1 1 0]"], "change_in_formation_energy_meV": [43, 0, -106], "mean_distance_from_Ti_to_its_4_nearest_C_Å": [2.055, 2.06, 2.066], "mean_distance_from_P_to_its_4_nearest_C_Å": [1.798, 1.802, 1.805]}, "(+1/0)_above_the_valence_band_eV": [2.39, 2.442, 2.367]}}, "run_times": ["HSE06 relaxation and search for lower states of the perfect supercell, in the DFT code (400 atoms): 36 s on one H200.", "HSE06 relaxation and search for lower states, in the DFT code, 2 runs (400 atoms): 38 to 58 s each on one H100.", "HSE06 relaxations and searches for lower states under strain of the perfect supercell, in the DFT code, 4 runs (400 atoms): 63 to 113 s each on one H200.", "HSE06 relaxations and searches for lower states under strain, in the DFT code, 2 runs (400 atoms): 260 to 401 s each on one H100.", "HSE06 relaxations and searches for lower states under strain of the perfect supercell, in the DFT code (400 atoms): 61 s on one H100.", "DD-r²SCAN relaxation and search for lower states of the perfect supercell, in the DFT code (400 atoms): 45 s on one H100.", "DD-r²SCAN relaxation and search for lower states, in the DFT code, 2 runs (400 atoms): 50 to 78 s each on one H100.", "r²SCAN relaxation and search for lower states of the perfect supercell, in the DFT code (400 atoms): 122 s on 16 vCPUs (AMD EPYC).", "r²SCAN relaxation and search for lower states, in the DFT code, 2 runs (400 atoms): 228 to 381 s each on 16 vCPUs (Intel Xeon 6975P-C)."]}